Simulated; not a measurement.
{"formula": "CsIn5Te8", "space_group": "C2/m", "property": "orbital make-up of the electronic states", "method": {"name": "r²SCAN+rVV10, with Löwdin's projections of the states", "program": "our DFT code", "known_error": "In our tests on 61 crystals, our DFT code and VASP agreed within 0.05 eV on a centre and 1 point on a share nine times in ten, but another choice of orbitals often changes a share by 10 to 60% of itself, and typically moves a centre by 0.1 eV, or by 0.3 for an early metal's d and 0.7 for a metal's p."}, "notes": ["Our DFT code projects the states on free atoms' orbitals, made orthogonal by Löwdin's method, and our own script averages over energy, so counts and shares are approximate.", "A shell's centre is the mean energy of the middle 80% of its filled states, over all its element's atoms, and its marks are the means around their 10% and 90% points. Its count includes its share of the bonds, so a formally empty shell has one too.", "Energies are from the valence-band top, and states are counted down to −17 eV. A shell may have gaps between its marks, so its centre is a mean and needn't be a level. Weight in a distant band can pull a mark far out, and the centre too.", "The shares of the highest filled and the lowest empty state are means over any states that are degenerate with them. Those within 0.3 eV can differ, since a flatter band nearby can outweigh that state.", "The rest of the states lies in shells that aren't named, such as most elements' outer s, or in no orbital, as between the atoms. Most metals' empty p shells aren't projected on, so their neighbours' counts and shares take in part of that weight.", "The empty d shell of Cs isn't projected on, so the other atoms' shares take in part of that weight.", "These states are calculated without spin–orbit coupling, which would split Cs 5p, In 5p and Te 5p.", "The remaining notes are on the crystal's structure and ground state.", "Without spin–orbit coupling, a narrow gap in r²SCAN+rVV10 of a compound of Sb, Te, Hg or Tl can be too wide as well as too narrow."], "values": {"filled_shells": {"Cs 5p": {"electrons_per_atom": 6.0, "centre_eV": -8.9, "lower_mark_eV": -9.1, "upper_mark_eV": -8.8}, "In 5s": {"electrons_per_atom": 1.1, "centre_eV": -5.64, "lower_mark_eV": -10.5, "upper_mark_eV": -3.4}, "In 5p": {"electrons_per_atom": 1.7, "centre_eV": null, "lower_mark_eV": null, "upper_mark_eV": -1.3}, "Te 5s": {"electrons_per_atom": 1.7, "centre_eV": -10.63, "lower_mark_eV": -11.6, "upper_mark_eV": -6.9}, "Te 5p": {"electrons_per_atom": 4.4, "centre_eV": -2.06, "lower_mark_eV": -4.8, "upper_mark_eV": -0.5}}, "shares_within_0.3_eV_of_the_valence_band_top_percent": {"Te 5p": 94, "In 5p": 3, "In 5s": 1, "the rest": 2}, "shares_within_0.3_eV_of_the_conduction_band_bottom_percent": {"Te 5p": 43, "In 5s": 39, "In 5p": 8, "Te 5s": 3, "the rest": 7}, "shares_of_the_highest_filled_state_percent": {"Te 5p": 96, "In 5p": 1, "In 5s": 1, "the rest": 2}, "shares_of_the_lowest_empty_state_percent": {"Te 5p": 41, "In 5s": 41, "In 5p": 8, "Te 5s": 3, "the rest": 8}}, "structure": {"cell": {"a": 21.677, "b": 4.291, "c": 10.573, "beta": 97.52}, "sites": [["Cs", "2a", 0, 0, 0], ["In", "2d", 0, 0.5, 0.5], ["In", "4i", 0.1372, 0, 0.3987], ["In", "4i", 0.2284, 0, 0.8436], ["Te", "4i", 0.0837, 0, 0.6254], ["Te", "4i", 0.2585, 0, 0.3456], ["Te", "4i", 0.3376, 0, 0.0303], ["Te", "4i", 0.4309, 0, 0.7257]], "relaxed_in": "r²SCAN+rVV10", "starting_structure": "a guess, made by putting other elements into another crystal's structure, and relaxing or resizing it with learned potentials"}, "ground_state": {"method": "r²SCAN+rVV10", "program": "our DFT code", "energy_above_hull_meV_per_atom": 26, "magnetic_order": "none"}, "notes_on_the_results": {"notes": ["Part of In 5p lies far down, among the s bands, which pull its lower mark down to −11.0 eV, and can pull its centre too, which comes out at −4.50 eV, so neither is given as a value.", "The highest energy at which Cs 5p holds most of the states is −8.66 eV, and the next band begins 2.85 eV above that."]}, "run_times": {"this_property": ["Our DFT code, r²SCAN+rVV10 single point with density of states (14 atoms, 147 k-points, 1,014-point k-mesh for the density of states): 2.7 min on 16 vCPUs (Intel Xeon)."]}}